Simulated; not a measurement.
{"formula": "Sr2GeSb2", "space_group": "P2_1/c", "property": "orbital make-up of the electronic states", "method": {"name": "r²SCAN+rVV10, with Löwdin's projections of the states", "program": "our DFT code", "known_error": "In our tests on 61 crystals, our DFT code and VASP agreed within 0.05 eV on a centre and 1 point on a share nine times in ten, but another choice of orbitals often changes a share by 10 to 60% of itself, and typically moves a centre by 0.1 eV, or by 0.3 for an early metal's d and 0.7 for a metal's p."}, "notes": ["Our DFT code projects the states on free atoms' orbitals, made orthogonal by Löwdin's method, and our own script averages over energy, so counts and shares are approximate.", "A shell's centre is the mean energy of the middle 80% of its filled states, over all its element's atoms, and its marks are the means around their 10% and 90% points. Its count includes its share of the bonds, so a formally empty shell has one too.", "Energies are from the valence-band top, and states are counted down to −17 eV. A shell may have gaps between its marks, so its centre is a mean and needn't be a level. Weight in a distant band can pull a mark far out, and the centre too.", "The shares of the highest filled and the lowest empty state are means over any states that are degenerate with them. Those within 0.3 eV can differ, since a flatter band nearby can outweigh that state.", "The rest of the states lies in shells that aren't named, such as most elements' outer s, or in no orbital, as between the atoms. Most metals' empty p shells aren't projected on, so their neighbours' counts and shares take in part of that weight.", "The empty d shell of Sr is projected on for the shares, and not for the counts.", "The d shell of Sr is wide enough to take in part of the neighbours' states, so its weight in the filled states can be too high.", "These states are calculated without spin–orbit coupling, which would split Sb 5p."], "caution": "The crystal's structure or ground state is in some doubt; see the notes after the results.", "values": {"filled_shells": {"Ge 4s": {"electrons_per_atom": 1.5, "centre_eV": -8.83, "lower_mark_eV": -11.2, "upper_mark_eV": -4.3}, "Ge 4p": {"electrons_per_atom": 2.9, "centre_eV": null, "lower_mark_eV": null, "upper_mark_eV": -1.1}, "Sb 5s": {"electrons_per_atom": 1.7, "centre_eV": -8.66, "lower_mark_eV": -10.3, "upper_mark_eV": -5.4}, "Sb 5p": {"electrons_per_atom": 4.3, "centre_eV": -1.77, "lower_mark_eV": -3.9, "upper_mark_eV": -0.6}}, "shares_within_0.3_eV_of_the_valence_band_top_percent": {"Sb 5p": 61, "Sr 4d": 22, "Ge 4p": 10, "Ge 4s": 2, "Sb 5s": 1, "the rest": 3}, "shares_within_0.3_eV_of_the_conduction_band_bottom_percent": {"Ge 4p": 36, "Sb 5p": 30, "Sr 4d": 17, "Ge 4s": 5, "Sb 5s": 4, "the rest": 7}, "shares_of_the_highest_filled_state_percent": {"Sb 5p": 72, "Sr 4d": 19, "Ge 4p": 3, "Ge 4s": 2, "the rest": 4}, "shares_of_the_lowest_empty_state_percent": {"Ge 4p": 36, "Sb 5p": 30, "Sr 4d": 16, "Ge 4s": 5, "Sb 5s": 5, "the rest": 8}}, "structure": {"cell": {"a": 8.881, "b": 9.68, "c": 7.779, "beta": 105.75}, "sites": [["Sr", "4e", -0.0115, 0.1348, 0.2439], ["Sr", "4e", 0.4838, 0.6622, 0.1116], ["Ge", "4e", 0.3661, 0.0411, 0.9813], ["Sb", "4e", 0.2356, 0.6045, 0.6838], ["Sb", "4e", 0.243, 0.1142, 0.6519]], "relaxed_in": "r²SCAN+rVV10", "starting_structure": "a guess, made by putting other elements into a known structure and scaling its cell"}, "ground_state": {"method": "r²SCAN+rVV10", "program": "our DFT code", "energy_above_hull_meV_per_atom": 36, "magnetic_order": "none"}, "notes_on_the_results": {"notes": ["Part of Ge 4p lies far down, among the s bands, which pull its lower mark down to −8.9 eV, and can pull its centre too, which comes out at −3.44 eV, so neither is given as a value.", "The remaining notes are on the crystal's structure and ground state.", "In r²SCAN+rVV10, a gap as narrow as this crystal's is often half the real one, or less."]}, "run_times": {"this_property": ["Our DFT code, r²SCAN+rVV10 single point with density of states, 2 runs (20 atoms, 48 k-points, 336-point k-mesh for the density of states): 93 s to 1.7 min each on 16 vCPUs.", "Of these, the runs added for the analysis of the shells (methods run: r²SCAN+rVV10) used 27 vCPU-minutes.", "Of these, the runs added for the analysis of the band edges (methods run: r²SCAN+rVV10) used 25 vCPU-minutes.", "A calculation may also rest on runs that weren't added for it."]}}